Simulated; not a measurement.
{"formula": "SrCuSn", "space_group": "Imm2", "property": "plasma frequency and Fermi velocity", "method": {"name": "r²SCAN", "program": "The DFT code and BoltzTraP2 26.3.1", "known_error": "In our tests on 28 metals, its plasma frequencies missed the measured ones by 13% in the median and were mostly too high, most of all in the magnets Fe and FeSn, at 1.7 and 2.6 times the measured."}, "notes": ["BoltzTraP2 interpolated the bands from 591 irreducible k-points. The sums over the Fermi surface are at 300 K, without spin–orbit coupling. The plasma frequency is Drude's, unscreened. All electrons are taken to have one mean free path λ, which isn't calculated. Correlations that make electrons heavier are left out."], "values": {"plasma_frequency_eV": 2.66, "rms_fermi_velocity_1e5_m_per_s": 4.25, "resistivity_times_mean_free_path_1e-16_ohm_m2": 31.9, "lowest_plasma_frequency_eV": 1.64, "highest_plasma_frequency_eV": 3.66, "resistivity_times_mean_free_path_along_best_axis_1e-16_ohm_m2": 16.5, "resistivity_times_mean_free_path_along_worst_axis_1e-16_ohm_m2": 74.7}, "structure": {"cell": {"a": 4.702, "b": 23.51, "c": 8.062}, "sites": [["Sr", "2a", 0, 0, 0], ["Sr", "2b", 0, 0.5, 0.0935], ["Sr", "4d", 0, 0.1643, 0.0946], ["Sr", "4d", 0, 0.3293, 0.0028], ["Cu", "4d", 0, 0.0731, 0.3861], ["Cu", "4d", 0, 0.2281, 0.7173], ["Cu", "4d", 0, 0.3946, 0.3816], ["Sn", "4d", 0, 0.1032, 0.7114], ["Sn", "4d", 0, 0.2698, 0.3859], ["Sn", "4d", 0, 0.4351, 0.7157]], "relaxed_in": "r²SCAN", "starting_structure": "a guess, made by putting other elements into another crystal's structure, and relaxing or resizing it with learned potentials"}, "ground_state": {"method": "r²SCAN", "program": "dft", "energy_above_hull_meV_per_atom": 81, "magnetic_order": "none"}, "notes_on_the_results": {"notes": ["The plasma frequency is 3.66 eV along a, 2.26 along c and 1.64 along b, with a root mean square of 2.66. On their own k-mesh, these sums have 0.37 states per eV and atom at the Fermi level.", "The resistivity times λ is 16.5 × 10⁻¹⁶ Ω m² along a, 49.7 along c and 74.7 along b, with a harmonic mean of 31.9."]}, "run_times": {"this_property": ["r²SCAN single point with band energies, 7 runs (18 atoms, 135 k-points): from 16 s (bands at 40 k-points) to 7.5 min (bands at 320 k-points) on 16 vCPUs, summing to 15 min.", "BoltzTraP2, band interpolation and Boltzmann transport, 4 runs (18 atoms, 8 bands): from 2 s (40 irreducible k-points) to 4 s (591 irreducible k-points) on 4 vCPUs (AMD EPYC), summing to 11 s.", "Together these used 4.0 vCPU-hours."]}}